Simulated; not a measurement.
{"material": "I4₁/a CaWO₄(001) on Pca2₁ ZrO₂(100)", "family": "junctions of semiconductors and insulators", "design": {"substrate": "ZrO2 Pca2_1", "film": "CaWO4", "fit": 1}, "method": "One abrupt interface between two stoichiometric slabs in vacuum, at 0 K, with the film strained to the substrate. Each crystal was relaxed beforehand in r²SCAN+rVV10 in VASP. The learned potential PET-MAD ranked its faces and endings, and with D3 chose the arrangement, and but for a ferromagnet set the film's thinning and inner displacements and each slab's far face, which DFT holds as they are. r²SCAN+rVV10 in our DFT code (PAW, 480 eV, dipole correction) relaxed up to 6 Å on each side of the interface, and the same atoms of each slab alone, for up to three pairs of endings. The values are those of the pair with the highest work of separation less what its two cuts cost in the potential. Band edges are those of the unstrained bulk crystals in HSE06, plus any spin–orbit shift from r²SCAN in VASP, lined up by the atoms' potentials in each slab's middle, and followed to the interface along any field there.", "check_against_measurements": {"summary": "The valence offsets were compared with published measurements on 103 pairs, whatever face was measured, and the conduction offsets on 40, many of them derived from measured gaps. They were 0.91 and 0.93 eV off (root mean square). Half of the valence offsets were within 0.38 eV, but 19 missed by over 1 eV, and the worst by 3.9 eV. Sorted afterwards, those with a face that is said to be made neutral by a partly filled plane, or with a warning of a field, did no better than predicting no change, and those with a gap of over 6 eV were about 1.2 eV off. The work and the dipole are unchecked. About a fifth of the library was added after this comparison: most of its magnets, ordered alloys and semimetals, every crystal of over 24 atoms, and those with Pr, Nd or a noble gas.", "properties": {"valence offset": {"bar": "missed, with a mean error in a change of 0.92 eV, against a bar of 0.35 and 1.76 for predicting no change", "least_change_taken_as_resolved": "0.95 eV"}, "conduction offset": {"bar": "missed, with a mean error in a change of 0.70 eV, against a bar of 0.35 and 1.42 for predicting no change", "least_change_taken_as_resolved": "0.95 eV"}}}, "known_limit": "An outer plane is only partly filled on ZrO₂(100) (which keeps O of a plane of O₂). Such a face's bare levels may be far from a real surface's, and so may the line-up where the crystals hardly bond. The comparison with measurements didn't count these among its partly filled polar planes. Our DFT code often warns that a k-mesh, which is shifted off Γ, lacks the crystal's symmetry. For 107 bulk crystals with that warning, the HSE06 gaps were within 0.1 eV of VASP's. Its effect on the slabs is untested.", "warnings": ["Nothing tests whether the two crystals would react, or whether this interface could be grown. Other faces, endings or oxygen contents can give very different values."], "substrate": {"formula": "ZrO2", "space_group": "Pca2_1", "lattice_lengths_A": [5.272, 5.064, 5.085], "face": "(100)", "cells_in_the_ending": 1, "outer_planes_before_relaxing": "O, O at 0.5 Å, Zr at 1.1 Å, Zr at 1.4 Å", "hse06_gap_eV": 5.5, "spin_orbit_coupling_included": true, "bare_ionisation_energy_eV": 8.54, "bare_electron_affinity_eV": 3.04}, "film": {"formula": "CaWO4", "space_group": "I4_1/a", "lattice_lengths_A": [5.222, 5.222, 11.258], "face": "(001)", "cells_in_the_ending": 1, "outer_planes_before_relaxing": "O₂, CaW at 1.0 Å, O₂ at 2.0 Å, O₂ at 2.8 Å", "hse06_gap_eV": 5.58, "spin_orbit_coupling_included": true, "bare_ionisation_energy_eV": 8.65, "bare_electron_affinity_eV": 3.07}, "fit": "1 cell of CaWO₄(001) on 1 of ZrO₂(100), with [010] along [010], in 25.8 Å² and 84 atoms; the film is strained by −2.6% and −3.0% in the plane and +2.1% along its normal", "values": {"valence_offset_eV": -0.4, "conduction_offset_eV": -0.32, "work_of_separation_J_per_m2": 2.23, "shortest_distance_across_A": 2.2, "interface_dipole_eV": -0.28, "alignment": "staggered (type II), with the lower conduction edge in CaWO₄ and the higher valence edge in ZrO₂"}, "standard_errors": {}, "definitions": {"valence_offset_eV": "The film's valence edge less the substrate's.", "conduction_offset_eV": "The film's conduction edge less the substrate's.", "work_of_separation_J_per_m2": "The energy to part the interface into two relaxed slabs, with the film still strained.", "shortest_distance_across_A": "The shortest distance between an atom of the substrate and one of the film.", "interface_dipole_eV": "How far joining raises the film's levels against the substrate's, from where a common vacuum level puts them."}, "search": ["the learned potential PET-MAD, with D3's dispersion, relaxed 32 placings, and has a work of separation of 2.17 J/m² for this one", "ZrO₂ ends, before relaxing and in one cell of its face, in O, O at 0.5 Å, Zr at 1.1 Å, Zr at 1.4 Å", "CaWO₄ ends, before relaxing and in one cell of its face, in O₂, CaW at 1.0 Å, O₂ at 2.0 Å, O₂ at 2.8 Å"], "other_endings": [], "bonding": "shortest distance across 2.20 Å (W–O, the film's atom first); contacts within 1.17 times their covalent radii and 0.7 Å of both atoms' shortest: W–O 7.8 per nm² at 2.20–2.25 Å, O–Zr 11.6 per nm² at 2.23–2.43 Å, Ca–O 3.9 per nm² at 2.48 Å", "structure": {"cell_A": [[5.064, 0.0, 0.0], [0.0, 5.085, 0.0], [0.0, 0.0, 51.2]], "symbols": "O O Zr Zr O O O O Zr Zr O O O O Zr Zr O O O O Zr Zr O O O O Zr Zr O O O O Zr Zr O O O O Zr Zr O O O O Ca W O O O O Ca W O O O O Ca W O O O O Ca W O O O O Ca W O O O O Ca W O O O O Ca W O O", "substrate_atoms": 42, "positions_from_the_learned_potential_A": [[0.03, 3.84, 6.61], [2.51, 1.14, 6.79], [1.22, 2.55, 7.56], [3.83, 5.04, 7.72], [2.74, 3.48, 8.42], [0.1, 1.27, 8.67], [0.11, 3.8, 9.21], [2.77, 0.86, 9.54], [3.85, 2.54, 10.16], [1.19, 5.06, 10.45], [2.21, 3.31, 11.04], [4.89, 1.26, 11.46], [4.88, 3.8, 11.78], [2.17, 0.71, 12.25], [1.18, 2.55, 12.79], [3.88, 0.01, 13.11], [2.89, 3.25, 13.65], [0.19, 1.27, 14.18], [0.19, 3.81, 14.36], [2.89, 0.71, 14.89], [3.88, 2.55, 15.42], [1.18, 0.01, 15.75], [2.17, 3.25, 16.28], [4.87, 1.27, 16.81], [4.87, 3.81, 17.0], [2.17, 0.71, 17.52], [1.18, 2.55, 18.06], [3.88, 0.01, 18.38], [2.89, 3.25, 18.92], [0.19, 1.27, 19.42], [0.19, 3.81, 19.66], [2.87, 0.74, 20.14], [3.88, 2.54, 20.7], [1.19, 0.0, 21.02], [2.22, 3.31, 21.59], [4.9, 1.25, 22.02], [4.89, 3.8, 22.35], [2.23, 0.79, 22.78], [1.18, 2.53, 23.36], [3.88, 0.0, 23.65], [2.72, 3.43, 24.33], [0.14, 1.27, 24.59], [0.11, 0.9, 44.59], [2.45, 4.25, 44.59], [3.81, 2.57, 43.58], [1.28, 0.03, 43.59], [0.41, 3.84, 42.67], [2.16, 1.31, 42.67], [4.65, 1.26, 41.71], [2.98, 3.88, 41.71], [1.28, 2.57, 40.76], [3.82, 0.03, 40.73], [0.0, 4.3, 39.76], [2.57, 0.86, 39.76], [2.61, 3.42, 38.85], [5.04, 1.74, 38.84], [1.28, 0.03, 37.85], [3.81, 2.57, 37.85], [2.97, 1.35, 36.85], [4.66, 3.79, 36.85], [2.13, 3.79, 35.98], [0.44, 1.35, 35.98], [3.82, 0.03, 34.98], [1.28, 2.57, 34.98], [2.5, 1.74, 33.99], [0.08, 3.42, 33.98], [0.07, 0.88, 33.11], [2.5, 4.28, 33.1], [3.81, 2.57, 32.11], [1.28, 0.03, 32.1], [0.44, 3.9, 31.11], [2.13, 1.25, 31.11], [4.64, 1.33, 30.22], [2.99, 3.81, 30.2], [1.28, 2.57, 29.15], [3.81, 0.04, 29.3], [0.01, 4.38, 28.3], [2.54, 0.78, 28.31], [2.72, 3.3, 27.02], [5.03, 1.9, 27.18], [1.23, 0.01, 26.43], [3.87, 2.48, 25.95], [2.94, 0.99, 25.43], [5.04, 3.74, 25.08]], "relaxed_positions_A": [[0.03, 3.84, 6.61], [2.51, 1.14, 6.79], [1.22, 2.55, 7.56], [3.83, 5.04, 7.72], [2.74, 3.48, 8.42], [0.1, 1.27, 8.67], [0.11, 3.8, 9.21], [2.77, 0.86, 9.54], [3.85, 2.54, 10.16], [1.19, 5.06, 10.45], [2.21, 3.31, 11.04], [4.89, 1.26, 11.46], [4.88, 3.8, 11.78], [2.17, 0.71, 12.25], [1.18, 2.55, 12.79], [3.88, 0.01, 13.11], [2.89, 3.25, 13.65], [0.19, 1.27, 14.18], [0.19, 3.81, 14.36], [2.89, 0.71, 14.89], [3.88, 2.55, 15.42], [1.18, 0.01, 15.75], [2.17, 3.25, 16.28], [4.87, 1.27, 16.81], [4.87, 3.81, 17.0], [2.17, 0.71, 17.52], [1.18, 2.55, 18.06], [3.88, 0.01, 18.38], [2.89, 3.25, 18.92], [0.19, 1.27, 19.42], [0.19, 3.81, 19.66], [2.87, 0.73, 20.15], [3.88, 2.54, 20.7], [1.2, 0.0, 21.02], [2.22, 3.3, 21.59], [4.89, 1.25, 22.02], [4.9, 3.8, 22.35], [2.22, 0.79, 22.79], [1.18, 2.53, 23.37], [3.88, -0.0, 23.66], [2.73, 3.41, 24.32], [0.14, 1.27, 24.6], [0.11, 0.9, 44.56], [2.44, 4.25, 44.57], [3.81, 2.58, 43.56], [1.28, 0.04, 43.57], [0.41, 3.84, 42.64], [2.15, 1.31, 42.65], [4.65, 1.27, 41.69], [2.97, 3.89, 41.69], [1.28, 2.58, 40.74], [3.81, 0.03, 40.71], [0.0, 4.3, 39.74], [2.57, 0.86, 39.74], [2.6, 3.43, 38.83], [5.03, 1.74, 38.82], [1.28, 0.03, 37.83], [3.81, 2.58, 37.83], [2.97, 1.36, 36.83], [4.66, 3.79, 36.83], [2.12, 3.8, 35.96], [0.44, 1.36, 35.95], [3.81, 0.04, 34.95], [1.28, 2.58, 34.96], [2.5, 1.74, 33.96], [0.07, 3.43, 33.96], [0.07, 0.88, 33.08], [2.5, 4.28, 33.07], [3.81, 2.58, 32.09], [1.28, 0.03, 32.08], [0.44, 3.9, 31.09], [2.12, 1.25, 31.08], [4.64, 1.33, 30.22], [2.98, 3.82, 30.2], [1.27, 2.58, 29.15], [3.81, 0.04, 29.3], [-0.0, 4.38, 28.29], [2.55, 0.78, 28.3], [2.71, 3.31, 27.01], [5.02, 1.89, 27.19], [1.23, 0.02, 26.44], [3.88, 2.48, 25.95], [2.94, 0.99, 25.43], [5.04, 3.74, 25.09]], "largest_force_eV_per_A": 0.047}, "notes_on_the_results": {"warnings": ["In the slab of CaWO₄, the elements' potentials have shifted from the bulk's by amounts that differ by 0.30 eV, and their mean places its edges."]}, "run_times": ["structure search with the learned potential PET-MAD and D3 (84 atoms): 234 s on 16 vCPUs (AMD EPYC).", "r²SCAN+rVV10 potentials and edges of a bulk crystal in our DFT code, 2 runs (12 atoms): 8 s each on 16 vCPUs (Intel Xeon).", "HSE06 band edges of a bulk crystal in our DFT code, 2 runs (12 atoms): 8 to 14 s each on 16 vCPUs (AMD EPYC).", "r²SCAN+rVV10 relaxation of a slab in our DFT code, 3 runs (42 to 84 atoms): 25 to 111 s each on 16 vCPUs (AMD EPYC, Intel Xeon).", "r²SCAN+rVV10 single point of a slab in our DFT code, 3 runs (42 to 84 atoms): 16 to 75 s each on 16 vCPUs (AMD EPYC, Intel Xeon)."]}